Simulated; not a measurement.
{"material": "P2₁/c La₂Si₂O₇(011) on F-43m AlAs(110)", "family": "junctions of semiconductors and insulators", "design": {"substrate": "AlAs", "film": "La2Si2O7", "fit": 1}, "method": "One abrupt interface between two stoichiometric slabs in vacuum, at 0 K, with the film strained to the substrate. Indices are on the axes of each space group's standard setting. Each crystal was relaxed beforehand in r²SCAN+rVV10 in VASP. The learned potential PET-MAD ranked its faces and endings, and with D3 chose the arrangement, and but for magnetic metals and some other magnets set the film's thinning and inner displacements and each slab's far face, which DFT holds as they are. r²SCAN+rVV10 in our DFT code (PAW, 480 eV, dipole correction) relaxed up to 6 Å on each side of the interface, and the same atoms of each slab alone, for up to three pairs of endings. The values are those of the pair with the highest work of separation less the cost of its two cuts, which is the potential's less what the bare slabs gain in DFT. Band edges are those of the unstrained bulk crystals in HSE06, plus any spin–orbit shift from r²SCAN in VASP, lined up by the atoms' potentials in each slab's middle, and followed to the interface along any field there.", "check_against_measurements": {"summary": "The valence offsets were compared with published measurements on 103 pairs, whatever face was measured, and the conduction offsets on 40, many of them derived from measured gaps. They were 0.91 and 0.93 eV off (root mean square). Half of the valence offsets were within 0.38 eV, but 19 missed by over 1 eV, and the worst by 3.9 eV. Sorted afterwards, those with a face that is said to be made neutral by a partly filled plane, or with a warning of a field, did no better than predicting no change, and those with a gap of over 6 eV were about 1.2 eV off. The work and the dipole are unchecked. About a fifth of the library was added after this comparison: most of its magnets, ordered alloys and semimetals, every crystal of over 24 atoms, and those with Pr, Nd or a noble gas.", "properties": {"valence offset": {"bar": "missed, with a mean error in a change of 0.92 eV, against a bar of 0.35 and 1.76 for predicting no change", "least_change_taken_as_resolved": "0.95 eV"}, "conduction offset": {"bar": "missed, with a mean error in a change of 0.70 eV, against a bar of 0.35 and 1.42 for predicting no change", "least_change_taken_as_resolved": "0.95 eV"}}}, "known_limit": "Our DFT code often warns that a k-mesh, which is shifted off Γ, lacks the crystal's symmetry. For 107 bulk crystals with that warning, the HSE06 gaps were within 0.1 eV of VASP's. Its effect on the slabs is untested.", "warnings": ["Only those faces of La₂Si₂O₇ that have small cells were tried, so it may have one of lower energy.", "Nothing tests how far the two crystals would react in time, or whether this interface could be grown. Other faces, endings or oxygen contents can give very different values."], "caution": "Some of these results are doubtful; see the notes after them.", "substrate": {"formula": "AlAs", "space_group": "F-43m", "lattice_lengths_A": [5.667, 5.667, 5.667], "face": "(110)", "cells_in_the_ending": 1, "outer_planes_before_relaxing": "AlAs, AlAs at 2.0 Å", "on_the_relaxed_bare_face": "each element's outermost atom lies at a depth of 0.0 Å for As and 0.7 Å for Al", "hse06_gap_eV": 1.98, "r2scan_rvv10_gap_without_spin_orbit_coupling_eV": 1.76, "spin_orbit_coupling_included": true, "bare_ionisation_energy_eV": 5.74, "bare_electron_affinity_eV": 3.76}, "film": {"formula": "La2Si2O7", "space_group": "P2_1/c", "lattice_lengths_A": [5.424, 8.746, 14.177], "face": "(011)", "cells_in_the_ending": 1, "outer_planes_before_relaxing": "La, La at 0.4 Å, O₂ at 0.9 Å, O₃ at 1.4 Å (the cut goes through a plane of La₂O, and leaves it partly filled, with La)", "on_the_relaxed_bare_face": "each element's outermost atom lies at a depth of 0.0 Å for La, 0.1 Å for O and 1.1 Å for Si", "note": "The lattice lengths are the unstrained crystal's, and the bare levels the strained film's.", "hse06_gap_eV": 6.95, "r2scan_rvv10_gap_without_spin_orbit_coupling_eV": 5.57, "spin_orbit_coupling_included": true, "bare_ionisation_energy_eV": 7.02, "bare_electron_affinity_eV": 0.07}, "fit": "1 cell of La₂Si₂O₇(011) on 4 of AlAs(110), with [100] along [001], in 90.8 Å² and 204 atoms; the film is strained by +4.5% and +1.5% in the plane and −2.4% along its normal", "values": {"valence_offset_eV": -2.4, "conduction_offset_eV": 2.57, "work_of_separation_J_per_m2": 0.85, "shortest_distance_across_A": 1.8, "interface_dipole_eV": -1.12, "alignment": "straddling (type I), with the lower conduction edge in AlAs and the higher valence edge in AlAs"}, "standard_errors": {}, "definitions": {"valence_offset_eV": "The film's valence edge less the substrate's.", "conduction_offset_eV": "The film's conduction edge less the substrate's.", "work_of_separation_J_per_m2": "The energy to part the interface into two relaxed slabs, with the film still strained.", "shortest_distance_across_A": "The shortest distance between an atom of the substrate and one of the film.", "interface_dipole_eV": "How far joining raises the film's levels against the substrate's, from where a common vacuum level puts them."}, "search": ["the learned potential PET-MAD, with D3's dispersion, relaxed 32 placings, and has a work of separation of 0.86 J/m² for this one", "AlAs ends, before relaxing and in one cell of its face, in AlAs, AlAs at 2.0 Å", "La₂Si₂O₇ ends, before relaxing and in one cell of its face, in La, La at 0.4 Å, O₂ at 0.9 Å, O₃ at 1.4 Å (the cut goes through a plane of La₂O, and leaves it partly filled, with La)"], "other_endings": [], "bonding": "shortest distance across 1.80 Å (O–Al, the film's atom first); contacts within 1.17 times their covalent radii and 0.7 Å of both atoms' shortest: O–Al 2.2 per nm² at 1.80–1.84 Å, La–As 4.4 per nm² at 3.02–3.28 Å", "structure": {"cell_A": [[0.0, 5.667, 0.0], [-16.029, 0.0, 0.0], [0.0, 0.0, 51.84]], "symbols": "Al As Al As Al As Al As Al As Al As Al As Al As Al As Al As Al As Al As Al As Al As Al As Al As Al As Al As Al As Al As Al As Al As Al As Al As Al As Al As Al As Al As Al As Al As Al As Al As Al As Al As Al As Al As La La O O O O O La O Si O O Si O Si Si O O O La O O O O La O O O Si Si O Si O O Si O La O O O O O La La La La O O O O O La O Si O O Si O Si Si O O O La O O O O La O O O Si Si O Si O O Si O La O O O O O La La La La O O O O O La O Si O O Si O Si Si O O O La O O O O La O O O Si Si O Si O O Si O La O O O O O La La", "substrate_atoms": 72, "positions_from_the_learned_potential_A": [[-12.03, 5.24, 7.25], [-10.02, 4.08, 6.57], [-10.02, 2.85, 8.7], [-12.02, 1.43, 8.81], [-12.02, 5.65, 10.81], [-10.02, 4.22, 10.77], [-10.02, 2.83, 12.8], [-12.02, 1.42, 12.8], [-12.02, 0.0, 14.8], [-10.02, 4.25, 14.8], [-10.02, 2.83, 16.8], [-12.02, 1.42, 16.8], [-12.01, 5.65, 18.77], [-10.0, 4.25, 18.8], [-9.96, 2.87, 20.81], [-12.0, 1.47, 20.74], [-11.96, 5.29, 22.28], [-10.03, 4.09, 22.91], [-8.02, 5.24, 7.25], [-6.01, 4.08, 6.57], [-6.01, 2.85, 8.7], [-8.02, 1.43, 8.81], [-8.01, 5.65, 10.81], [-6.01, 4.22, 10.77], [-6.01, 2.83, 12.8], [-8.01, 1.42, 12.8], [-8.01, 0.0, 14.8], [-6.01, 4.25, 14.8], [-6.01, 2.83, 16.8], [-8.01, 1.42, 16.8], [-8.01, 0.03, 18.86], [-6.02, 4.25, 18.8], [-6.06, 2.86, 20.81], [-8.02, 1.4, 20.96], [-8.0, 5.53, 22.97], [-6.01, 4.14, 22.84], [-4.01, 5.24, 7.25], [-2.01, 4.08, 6.57], [-2.0, 2.85, 8.7], [-4.01, 1.43, 8.81], [-4.01, 5.65, 10.81], [-2.0, 4.22, 10.77], [-2.0, 2.83, 12.8], [-4.01, 1.42, 12.8], [-4.01, 0.0, 14.8], [-2.0, 4.25, 14.8], [-2.0, 2.83, 16.8], [-4.01, 1.42, 16.8], [-4.01, 5.66, 18.78], [-2.01, 4.24, 18.81], [-1.99, 2.86, 20.84], [-4.02, 1.47, 20.77], [-4.03, 5.32, 22.35], [-2.02, 4.16, 22.93], [-0.0, 5.24, 7.25], [-14.03, 4.08, 6.57], [-14.02, 2.85, 8.7], [-0.0, 1.43, 8.81], [-16.03, 5.65, 10.81], [-14.02, 4.22, 10.77], [-14.03, 2.83, 12.8], [0.0, 1.42, 12.8], [0.0, 0.0, 14.8], [-14.03, 4.25, 14.8], [-14.03, 2.83, 16.8], [-16.03, 1.42, 16.8], [-0.02, 0.0, 18.81], [-14.03, 4.26, 18.77], [-14.07, 2.82, 20.73], [-0.03, 1.41, 20.84], [-0.04, 5.6, 22.8], [-14.04, 4.21, 22.69], [-5.89, 5.59, 45.27], [-12.11, 5.33, 45.07], [-4.23, 1.51, 45.16], [-4.0, 4.23, 44.81], [-12.38, 3.04, 44.94], [-14.16, 0.11, 44.65], [-7.13, 3.87, 44.68], [-2.07, 0.15, 44.21], [-10.62, 1.24, 44.03], [-4.05, 2.75, 44.1], [-7.3, 1.23, 43.98], [-10.34, 4.07, 43.89], [-11.27, 2.72, 43.81], [-0.17, 4.39, 43.57], [-6.95, 2.77, 43.49], [-15.17, 5.64, 43.41], [-2.7, 2.34, 43.32], [-0.15, 1.25, 43.25], [-5.35, 2.76, 43.09], [-9.01, 5.54, 42.62], [-11.88, 2.74, 42.28], [-7.8, 3.29, 42.23], [-2.43, 5.04, 42.2], [-14.22, 5.51, 42.08], [-1.03, 2.88, 41.71], [-4.69, 0.08, 41.14], [-9.93, 1.42, 40.96], [-7.36, 0.44, 40.97], [-11.0, 2.65, 40.91], [-3.11, 5.52, 40.82], [-10.17, 4.05, 40.63], [-14.62, 5.53, 40.51], [-15.66, 4.29, 40.18], [-2.44, 1.2, 40.22], [-5.99, 0.12, 40.2], [-15.41, 1.23, 40.08], [-7.92, 2.76, 39.97], [-2.79, 4.27, 39.81], [-11.93, 2.25, 39.65], [-13.32, 5.21, 39.6], [-6.13, 4.42, 39.31], [-5.91, 1.37, 39.09], [-11.04, 0.0, 38.9], [-13.99, 2.86, 38.77], [-1.03, 5.59, 38.43], [-3.98, 2.79, 38.3], [-9.1, 1.43, 38.1], [-8.89, 4.04, 37.88], [-1.69, 3.26, 37.59], [-3.09, 0.54, 37.55], [-12.22, 4.19, 37.39], [-7.09, 0.04, 37.23], [-15.64, 1.56, 37.12], [-9.02, 2.67, 37.0], [-12.58, 1.59, 36.98], [-15.38, 4.17, 37.02], [-0.4, 2.93, 36.69], [-4.84, 4.4, 36.6], [-11.93, 2.95, 36.35], [-4.02, 0.12, 36.3], [-7.68, 2.3, 36.17], [-5.07, 1.36, 36.15], [-10.34, 2.72, 36.06], [-13.88, 5.64, 35.6], [-0.8, 2.91, 35.12], [-12.7, 3.46, 35.03], [-7.23, 5.04, 35.07], [-3.1, 5.58, 34.97], [-6.06, 2.85, 34.49], [-9.6, 0.09, 34.03], [-14.86, 1.46, 33.94], [-12.26, 0.52, 33.92], [-15.92, 2.71, 33.79], [-8.01, 5.54, 33.74], [-15.09, 4.09, 33.49], [-3.51, 5.56, 33.4], [-4.56, 4.32, 33.08], [-7.37, 1.23, 33.11], [-10.92, 0.15, 33.09], [-4.3, 1.26, 32.97], [-12.85, 2.79, 32.87], [-7.72, 4.3, 32.71], [-0.82, 2.28, 32.54], [-2.22, 5.24, 32.5], [-11.05, 4.45, 32.2], [-10.83, 1.4, 31.99], [-15.96, 0.03, 31.79], [-2.88, 2.89, 31.66], [-5.95, 5.62, 31.32], [-8.9, 2.82, 31.19], [-14.02, 1.46, 31.0], [-13.81, 4.07, 30.77], [-6.62, 3.29, 30.49], [-8.01, 0.57, 30.44], [-1.12, 4.22, 30.28], [-12.01, 0.07, 30.12], [-4.53, 1.59, 30.02], [-13.96, 2.7, 29.9], [-1.5, 1.61, 29.84], [-4.25, 4.2, 29.97], [-5.3, 2.97, 29.61], [-9.71, 4.44, 29.4], [-0.85, 2.98, 29.24], [-8.9, 0.18, 29.13], [-12.64, 2.35, 29.06], [-10.01, 1.39, 29.11], [-15.28, 2.75, 28.95], [-2.86, 5.58, 28.4], [-5.73, 3.03, 28.07], [-1.58, 3.46, 27.9], [-12.29, 5.17, 27.99], [-8.05, 0.14, 27.71], [-10.97, 2.94, 27.46], [-14.54, 0.29, 26.58], [-3.83, 1.48, 26.93], [-1.17, 0.48, 26.67], [-4.87, 2.73, 26.73], [-12.91, 5.54, 26.56], [-3.86, 3.97, 26.42], [-8.79, 0.13, 26.22], [-9.47, 4.34, 26.18], [-12.32, 1.25, 25.95], [-15.96, 5.52, 25.87], [-9.53, 1.56, 26.15], [-2.04, 2.65, 25.8], [-12.7, 4.16, 25.76], [-5.97, 2.44, 25.62], [-7.91, 0.21, 24.78], [-15.95, 3.93, 25.61], [-15.91, 0.72, 24.43], [-7.96, 2.87, 24.95], [-14.1, 2.51, 25.16]], "relaxed_positions_A": [[-12.03, 5.24, 7.25], [-10.02, 4.08, 6.57], [-10.02, 2.85, 8.7], [-12.02, 1.43, 8.81], [-12.02, 5.65, 10.81], [-10.02, 4.22, 10.77], [-10.02, 2.83, 12.8], [-12.02, 1.42, 12.8], [-12.02, 0.0, 14.8], [-10.02, 4.25, 14.8], [-10.02, 2.83, 16.8], [-12.02, 1.42, 16.8], [-12.01, 5.66, 18.79], [-10.0, 4.25, 18.8], [-9.96, 2.88, 20.83], [-11.99, 1.48, 20.77], [-11.95, 5.32, 22.33], [-10.03, 4.09, 22.93], [-8.02, 5.24, 7.25], [-6.01, 4.08, 6.57], [-6.01, 2.85, 8.7], [-8.02, 1.43, 8.81], [-8.01, 5.65, 10.81], [-6.01, 4.22, 10.77], [-6.01, 2.83, 12.8], [-8.01, 1.42, 12.8], [-8.01, 0.0, 14.8], [-6.01, 4.25, 14.8], [-6.01, 2.83, 16.8], [-8.01, 1.42, 16.8], [-8.01, 0.03, 18.87], [-6.02, 4.25, 18.8], [-6.06, 2.86, 20.83], [-8.02, 1.39, 20.98], [-7.99, 5.51, 22.99], [-5.99, 4.14, 22.86], [-4.01, 5.24, 7.25], [-2.01, 4.08, 6.57], [-2.0, 2.85, 8.7], [-4.01, 1.43, 8.81], [-4.01, 5.65, 10.81], [-2.0, 4.22, 10.77], [-2.0, 2.83, 12.8], [-4.01, 1.42, 12.8], [-4.01, 0.0, 14.8], [-2.0, 4.25, 14.8], [-2.0, 2.83, 16.8], [-4.01, 1.42, 16.8], [-4.02, 5.67, 18.8], [-2.01, 4.25, 18.8], [-1.99, 2.88, 20.85], [-4.01, 1.47, 20.78], [-4.02, 5.33, 22.37], [-2.02, 4.16, 22.93], [-0.0, 5.24, 7.25], [-14.03, 4.08, 6.57], [-14.02, 2.85, 8.7], [-0.0, 1.43, 8.81], [-16.03, 5.65, 10.81], [-14.02, 4.22, 10.77], [-14.03, 2.83, 12.8], [0.0, 1.42, 12.8], [0.0, 0.0, 14.8], [-14.03, 4.25, 14.8], [-14.03, 2.83, 16.8], [-16.03, 1.42, 16.8], [-0.02, 0.01, 18.82], [-14.03, 4.27, 18.76], [-14.06, 2.83, 20.73], [-0.03, 1.43, 20.85], [-0.05, 5.61, 22.81], [-14.04, 4.26, 22.66], [-5.9, 5.56, 45.28], [-12.12, 5.3, 45.08], [-4.24, 1.48, 45.17], [-4.0, 4.2, 44.82], [-12.39, 3.01, 44.94], [-14.16, 0.08, 44.66], [-7.14, 3.84, 44.69], [-2.08, 0.12, 44.22], [-10.63, 1.21, 44.04], [-4.06, 2.73, 44.11], [-7.31, 1.21, 43.99], [-10.34, 4.04, 43.9], [-11.28, 2.69, 43.82], [-0.18, 4.36, 43.58], [-6.96, 2.74, 43.5], [-15.18, 5.61, 43.42], [-2.71, 2.31, 43.33], [-0.16, 1.22, 43.26], [-5.36, 2.73, 43.1], [-9.01, 5.51, 42.63], [-11.89, 2.71, 42.29], [-7.81, 3.26, 42.24], [-2.43, 5.01, 42.21], [-14.23, 5.48, 42.09], [-1.04, 2.85, 41.72], [-4.7, 0.05, 41.15], [-9.93, 1.39, 40.97], [-7.37, 0.42, 40.98], [-11.01, 2.62, 40.92], [-3.11, 5.49, 40.83], [-10.18, 4.02, 40.64], [-14.63, 5.5, 40.52], [-15.67, 4.26, 40.19], [-2.45, 1.18, 40.23], [-6.0, 0.09, 40.21], [-15.42, 1.2, 40.09], [-7.93, 2.73, 39.98], [-2.8, 4.24, 39.82], [-11.94, 2.22, 39.66], [-13.33, 5.18, 39.61], [-6.13, 4.39, 39.32], [-5.92, 1.34, 39.1], [-11.04, -0.03, 38.91], [-14.0, 2.83, 38.78], [-1.04, 5.56, 38.44], [-3.99, 2.76, 38.31], [-9.11, 1.4, 38.11], [-8.89, 4.01, 37.89], [-1.7, 3.23, 37.6], [-3.09, 0.51, 37.56], [-12.23, 4.16, 37.4], [-7.1, 0.01, 37.24], [-15.64, 1.53, 37.13], [-9.03, 2.64, 37.01], [-12.58, 1.56, 36.99], [-15.39, 4.14, 37.03], [-0.4, 2.9, 36.7], [-4.85, 4.37, 36.61], [-11.94, 2.92, 36.36], [-4.03, 0.09, 36.31], [-7.69, 2.27, 36.18], [-5.08, 1.33, 36.16], [-10.35, 2.69, 36.07], [-13.89, 5.61, 35.61], [-0.81, 2.88, 35.13], [-12.71, 3.43, 35.04], [-7.24, 5.01, 35.08], [-3.11, 5.55, 34.98], [-6.07, 2.82, 34.5], [-9.61, 0.06, 34.04], [-14.87, 1.43, 33.95], [-12.27, 0.49, 33.93], [-15.92, 2.68, 33.8], [-8.02, 5.51, 33.75], [-15.1, 4.06, 33.5], [-3.52, 5.53, 33.41], [-4.56, 4.29, 33.09], [-7.37, 1.21, 33.12], [-10.93, 0.12, 33.1], [-4.31, 1.23, 32.98], [-12.85, 2.76, 32.88], [-7.73, 4.27, 32.72], [-0.83, 2.25, 32.55], [-2.22, 5.21, 32.5], [-11.06, 4.42, 32.21], [-10.84, 1.37, 32.0], [-15.97, 0.0, 31.8], [-2.89, 2.86, 31.67], [-5.96, 5.59, 31.33], [-8.91, 2.79, 31.2], [-14.03, 1.43, 31.01], [-13.82, 4.04, 30.78], [-6.62, 3.26, 30.5], [-8.02, 0.54, 30.45], [-1.12, 4.19, 30.29], [-12.02, 0.04, 30.13], [-4.54, 1.56, 30.03], [-13.97, 2.67, 29.91], [-1.51, 1.58, 29.85], [-4.27, 4.17, 29.94], [-5.32, 2.93, 29.61], [-9.72, 4.41, 29.4], [-0.84, 2.95, 29.26], [-8.91, 0.15, 29.14], [-12.63, 2.32, 29.08], [-10.02, 1.36, 29.11], [-15.27, 2.72, 28.96], [-2.85, 5.55, 28.44], [-5.77, 2.96, 28.06], [-1.56, 3.44, 27.9], [-12.28, 5.14, 27.98], [-8.04, 0.12, 27.72], [-10.99, 2.92, 27.47], [-14.54, 0.28, 26.59], [-3.82, 1.44, 26.94], [-1.18, 0.44, 26.67], [-4.86, 2.69, 26.74], [-12.91, 5.52, 26.56], [-3.84, 3.94, 26.46], [-8.78, 0.11, 26.23], [-9.48, 4.34, 26.17], [-12.32, 1.23, 25.94], [-15.96, 5.5, 25.87], [-9.52, 1.54, 26.15], [-2.02, 2.62, 25.83], [-12.73, 4.14, 25.74], [-5.92, 2.41, 25.58], [-7.89, 0.19, 24.79], [-15.93, 3.91, 25.58], [-15.92, 0.72, 24.43], [-7.94, 2.87, 25.02], [-14.07, 2.48, 25.09]], "largest_force_eV_per_A": 0.047}, "notes_on_the_results": {"warnings": ["La₂Si₂O₇'s bare levels, and so the dipole, are those of its partly filled plane, and may be far from a real surface's. So may the line-up, where the crystals hardly bond.", "Alone, the slab of La₂Si₂O₇ has rearranged, moving an atom of La by 2.4 Å. Its bare levels are that slab's, and the work is measured against it."]}, "run_times": ["structure search with the learned potential PET-MAD and D3 (204 atoms): 834 s on 16 vCPUs (AMD EPYC).", "r²SCAN+rVV10 potentials and edges of a bulk crystal in our DFT code, 2 runs (2 to 44 atoms): 4 to 11 s each on 16 vCPUs (AMD EPYC).", "HSE06 band edges of a bulk crystal in our DFT code (2 atoms): 6 s on 16 vCPUs (AMD EPYC).", "HSE06 band edges of a bulk crystal in our DFT code (44 atoms): 19 s on 60 vCPUs (AMD EPYC).", "r²SCAN+rVV10 relaxation of a slab in our DFT code, 3 runs (72 to 204 atoms): 53 to 1,145 s each on 16 vCPUs (AMD EPYC).", "r²SCAN+rVV10 single point of a slab in our DFT code, 3 runs (72 to 204 atoms): 49 to 310 s each on 16 vCPUs (AMD EPYC)."]}